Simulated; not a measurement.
{"material": "amorphous Ge₁₃Si₁₂Se₇₅", "family": "chalcogenide glasses", "design": {"Ge": 13, "As": 0, "Sb": 0, "Si": 12, "Ga": 0, "chalcogens": {"Se": 100}}, "nominal_atomic_percent": {"Ge": 13, "Si": 12, "Se": 75.0}, "method": "One small cell of this glass, which a learned potential quenched from the melt. r²SCAN-D3 in the DFT code relaxed the atoms without spin, in a cell whose volume the potential had set, and HSE06 was run on the result. A gap lies between a cell's highest filled and lowest empty levels at Γ. The gap without tail states leaves about four orbitals per hundred atoms out of each band. The formation energy is from the elements' crystals, with no correction. The quench is many orders of magnitude faster than any real melt's, and the glass has no hydrogen or pores, so a deposited film may be denser or lighter. This composition may crystallise or unmix when it is really melted. In tests r²SCAN-D3 lowered the potential's resting cells by 20 to 75 meV/atom, so the potential's structures are approximate.", "check_against_measurements": "None of these values has been checked against measurements.", "atoms_in_the_cell": {"Ge": 10, "Se": 60, "Si": 10}, "shows_crystalline_order": false, "formation_energy_ev_per_atom": -0.195, "r2scan_gap_ev": 1.103, "r2scan_gap_without_tail_states_ev": 1.752, "hse06_gap_ev": 1.668, "hse06_gap_without_tail_states_ev": 2.364, "relaxation": {"converged": true, "steps": 26, "energy_change_ev": -2.575, "largest_force_left_ev_per_angstrom": 0.057}, "structure_from_the_learned_potential": {"cubic_cell_side_angstrom": 13.873, "positions_angstrom": {"Ge": [[3.187, 10.525, 2.511], [9.008, 3.95, 5.18], [11.885, 13.131, 6.913], [9.973, 13.112, 9.64], [8.708, 7.782, 12.077], [8.836, 11.709, 0.122], [3.159, 0.07, 1.77], [2.296, 8.438, 13.507], [0.258, 6.152, 7.421], [1.809, 3.884, 8.913]], "Se": [[2.037, 8.514, 1.993], [3.974, 1.224, 7.957], [11.363, 4.021, 5.24], [2.518, 10.54, 12.416], [6.788, 9.164, 11.996], [2.113, 2.138, 2.231], [7.915, 13.403, 1.508], [8.859, 8.602, 6.666], [7.856, 5.249, 3.598], [0.136, 8.03, 12.588], [13.173, 0.057, 3.598], [7.584, 11.996, 5.738], [12.189, 10.896, 1.239], [8.709, 9.721, 1.405], [4.13, 3.483, 8.552], [5.388, 10.457, 1.535], [9.146, 6.832, 9.9], [8.0, 1.865, 4.721], [8.486, 3.495, 11.27], [9.077, 8.314, 4.341], [10.001, 0.516, 7.641], [11.347, 5.102, 12.521], [8.599, 4.851, 7.311], [9.517, 10.842, 9.022], [11.888, 6.957, 7.518], [11.53, 2.384, 1.271], [1.327, 6.122, 9.543], [11.58, 3.799, 9.145], [1.33, 7.625, 5.903], [9.237, 2.87, 0.948], [3.79, 3.161, 12.625], [0.738, 4.791, 13.106], [0.657, 9.592, 7.019], [11.487, 7.265, 1.805], [6.168, 12.223, 7.613], [11.393, 8.306, 3.924], [4.815, 13.606, 3.445], [8.487, 0.05, 11.282], [0.635, 3.886, 6.834], [4.509, 13.647, 13.733], [0.299, 10.206, 11.639], [12.216, 13.317, 10.463], [4.614, 3.543, 4.709], [3.486, 10.437, 4.886], [11.167, 11.326, 5.517], [6.252, 0.66, 8.002], [7.712, 11.537, 11.895], [8.053, 6.27, 13.837], [11.062, 0.875, 3.02], [13.385, 0.763, 5.828], [3.891, 6.93, 12.579], [0.885, 2.174, 10.291], [10.779, 8.919, 12.33], [1.361, 11.204, 5.459], [13.21, 12.153, 8.667], [0.716, 0.981, 13.463], [3.359, 5.482, 1.875], [5.956, 2.798, 1.524], [1.602, 12.189, 1.919], [11.106, 12.411, 13.664]], "Si": [[2.958, 5.071, 13.527], [10.16, 4.89, 10.581], [5.744, 12.722, 1.557], [9.302, 10.846, 6.752], [10.801, 9.15, 0.721], [10.877, 4.924, 7.282], [1.539, 2.734, 12.423], [3.99, 3.399, 2.528], [6.621, 3.327, 3.639], [9.27, 4.465, 13.189]]}}, "structure_relaxed_by_dft": {"cubic_cell_side_angstrom": 13.873, "positions_angstrom": {"Ge": [[3.048, 10.559, 2.358], [8.821, 3.844, 5.429], [12.503, 13.191, 6.572], [11.225, 13.099, 9.675], [8.404, 7.571, 12.279], [8.789, 11.755, 13.658], [3.026, 0.184, 1.751], [1.995, 8.334, 13.369], [0.159, 5.891, 7.232], [2.057, 3.975, 8.723]], "Se": [[1.841, 8.577, 1.853], [5.368, 2.321, 7.556], [11.141, 3.501, 5.671], [1.768, 10.491, 12.37], [6.624, 9.161, 12.228], [1.974, 2.233, 2.207], [7.688, 13.518, 0.94], [9.056, 8.886, 6.801], [7.787, 5.299, 3.843], [13.802, 7.367, 12.683], [12.76, 13.482, 3.019], [8.047, 12.61, 6.567], [12.543, 10.492, 0.853], [8.904, 10.059, 1.435], [4.447, 4.184, 8.587], [5.191, 10.471, 1.306], [8.692, 6.482, 10.188], [7.695, 1.869, 4.804], [8.175, 3.279, 11.985], [9.087, 9.002, 4.475], [11.117, 0.706, 7.851], [11.063, 5.006, 12.835], [8.414, 4.843, 7.518], [10.489, 10.879, 9.205], [11.777, 6.679, 7.47], [10.736, 1.646, 0.838], [1.302, 6.153, 9.302], [11.238, 3.605, 9.572], [1.1, 7.179, 5.517], [9.494, 3.439, 1.854], [3.707, 3.278, 12.553], [0.654, 4.814, 13.191], [0.579, 9.191, 6.717], [11.171, 7.198, 2.031], [6.469, 12.78, 8.343], [11.386, 8.696, 3.831], [4.834, 13.608, 3.238], [10.041, 0.261, 11.423], [0.808, 3.683, 6.671], [4.202, 13.749, 13.592], [13.351, 10.037, 12.455], [13.546, 12.911, 10.177], [4.424, 3.766, 4.691], [3.232, 10.603, 4.72], [11.144, 11.599, 5.4], [6.689, 1.051, 9.173], [7.642, 11.159, 11.635], [7.762, 6.306, 0.299], [10.521, 0.15, 2.632], [13.572, 0.68, 4.942], [3.726, 7.008, 12.44], [1.112, 2.239, 9.982], [10.538, 8.626, 12.332], [0.864, 10.712, 5.009], [0.276, 12.16, 7.998], [0.407, 1.108, 13.151], [3.338, 5.575, 1.843], [5.851, 2.894, 1.57], [1.489, 12.274, 1.802], [10.934, 12.597, 13.014]], "Si": [[2.91, 5.158, 13.511], [9.78, 4.616, 10.996], [5.567, 12.754, 1.252], [9.681, 11.091, 7.113], [10.773, 9.006, 0.682], [10.698, 4.684, 7.611], [1.465, 2.702, 12.162], [3.844, 3.481, 2.511], [6.455, 3.437, 3.699], [9.053, 4.456, 13.751]]}}, "run_times": ["a learned potential's quench at 0.5 K/ps in LAMMPS, 4 melts to a run, 4 runs (400 atoms): 4,455 to 8,179 s each on 4 vCPUs (AMD EPYC).", "a learned potential's quench of 6 small cells in LAMMPS (80 atoms): 312 s on 4 vCPUs (AMD EPYC).", "r²SCAN-D3 relaxation, 6 runs (80 atoms): 177 to 1,102 s each on 16 vCPUs (Intel Xeon).", "r²SCAN-D3 single point, 6 runs (80 atoms): 18 to 29 s each on 16 vCPUs (Intel Xeon).", "HSE06 single point, 6 runs (80 atoms): 51 to 81 s each on 16 vCPUs (AMD EPYC, Intel Xeon)."]}